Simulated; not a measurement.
{"formula": "YCu4", "space_group": "I4/mmm", "property": "Bader charges", "method": {"name": "r²SCAN, with Bader's analysis of the density", "program": "our DFT code", "known_error": "In our tests on over 100 crystals, our DFT code's and VASP's mean charges of an element differed by 0.01 e in the median, and by about 0.3 e at most, in perchlorates, where our DFT code's match a calculation with all the electrons."}, "notes": ["A Bader charge is not an oxidation state: in a salt it's usually smaller, and in an alloy it also counts how the atoms share the space.", "Our own script averages the atoms' charges, and gives any maximum of the density on a bond between two like atoms of a non-metal or metalloid to those atoms.", "Electrons between the atoms, as in an electride, count as an atom's unless the density has a maximum there."], "structure": {"cell": {"a": 5.815, "c": 4.5}, "sites": [["Y", "2a", 0, 0, 0], ["Cu", "8j", 0.1973, 0.5, 0]], "relaxed_in": "r²SCAN", "starting_structure": "a guess, made by putting other elements into a known structure and scaling its cell"}, "values": {"mean_charges_e": {"Y": 1.7, "Cu": -0.42}, "mean_basin_volumes_Å3": {"Y": 14.4, "Cu": 15.4}}, "ground_state": {"method": "r²SCAN", "program": "our DFT code", "energy_above_hull_meV_per_atom": 91, "magnetic_order": "none"}, "notes_on_the_results": {"notes": ["The remaining notes are on the crystal's structure and ground state.", "The crystal's relaxation began in space group I4/m with 5 atoms in the primitive cell, and ended within 0.03 Å of the higher symmetry of space group I4/mmm."]}, "run_times": {"this_property": ["Our DFT code, r²SCAN single point with Bader charges (5 atoms, 11×11×11 k-mesh): 13 s on 4 vCPUs (AMD EPYC)."]}}